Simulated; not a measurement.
{"formula": "LaPt3Sn", "space_group": "I4mm", "property": "plasma frequency and Fermi velocity", "method": {"name": "r²SCAN", "program": "The DFT code and BoltzTraP2 26.3.1", "known_error": "In our tests on 28 metals, its plasma frequencies missed the measured ones by 13% in the median and were mostly too high, most of all in the magnets Fe and FeSn, at 1.7 and 2.6 times the measured."}, "notes": ["BoltzTraP2 interpolated the bands from 525 irreducible k-points. The sums over the Fermi surface are at 300 K, without spin–orbit coupling. The plasma frequency is Drude's, unscreened. All electrons are taken to have one mean free path λ, which isn't calculated. Correlations that make electrons heavier are left out."], "structure": {"cell": {"a": 4.201, "c": 11.923}, "sites": [["La", "2a", 0, 0, 0], ["Pt", "2a", 0, 0, 0.4338], ["Pt", "4b", 0, 0.5, 0.284], ["Sn", "2a", 0, 0, 0.6503]], "relaxed_in": "r²SCAN", "starting_structure": "a guess, made by putting other elements into a known structure and scaling its cell"}, "values": {"plasma_frequency_eV": 3.79, "rms_fermi_velocity_1e5_m_per_s": 4.99, "resistivity_times_mean_free_path_1e-16_ohm_m2": 17.6, "lowest_plasma_frequency_eV": 3.71, "highest_plasma_frequency_eV": 3.95, "resistivity_times_mean_free_path_along_best_axis_1e-16_ohm_m2": 16.9, "resistivity_times_mean_free_path_along_worst_axis_1e-16_ohm_m2": 18.0}, "ground_state": {"method": "r²SCAN", "program": "dft", "energy_above_hull_meV_per_atom": 85, "magnetic_order": "none"}, "notes_on_the_results": {"notes": ["The plasma frequency is 3.71 eV in the ab plane and 3.95 along c, with a root mean square of 3.79. On their own k-mesh, these sums have 0.46 states per eV and atom at the Fermi level.", "The resistivity times λ is 18.0 × 10⁻¹⁶ Ω m² in the ab plane and 16.9 along c, with a harmonic mean of 17.6.", "The remaining notes are on the crystal's structure and ground state.", "Another structure of this formula, one built by analogy with a form of LaPt₃Si, in space group P4mm, lies 40 meV per atom below the crystal."]}, "run_times": {"this_property": ["r²SCAN single point with band energies, 4 runs (5 atoms, 400 k-points): from 14 s (bands at 87 k-points) to 40 s (bands at 320 k-points) on 4 vCPUs (AMD EPYC), summing to 98 s.", "r²SCAN single point with band energies (5 atoms, 400 k-points, bands at 525 k-points): 11 s on 16 vCPUs (AMD EPYC).", "BoltzTraP2, band interpolation and Boltzmann transport, 3 runs (5 atoms, 4 bands): from 4 s (87 irreducible k-points) to 5 s (525 irreducible k-points) on 4 vCPUs (AMD EPYC), summing to 13 s.", "Together these used 10 vCPU-minutes."]}}